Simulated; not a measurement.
{"formula": "Ba4SrB3N6", "space_group": "Im-3m", "property": "Bader charges", "method": {"name": "r²SCAN, with Bader's analysis of the density", "program": "our DFT code", "known_error": "In our tests on over 100 crystals, our DFT code's and VASP's mean charges of an element differed by 0.01 e in the median, and by about 0.3 e at most, in perchlorates, where our DFT code's match a calculation with all the electrons."}, "notes": ["A Bader charge is not an oxidation state: in a salt it's usually smaller, and in an alloy it also counts how the atoms share the space.", "Our own script averages the atoms' charges, and gives any maximum of the density on a bond between two like atoms of a non-metal or metalloid to those atoms.", "Electrons between the atoms, as in an electride, count as an atom's unless the density has a maximum there."], "values": {"mean_charges_e": {"Ba": 1.37, "Sr": 1.52, "B": 2.07, "N": -2.2}, "mean_basin_volumes_Å3": {"Ba": 26.0, "Sr": 16.0, "B": 4.1, "N": 20.6}}, "structure": {"cell": {"a": 8.004}, "sites": [["Ba", "8c", 0.25, 0.25, 0.25], ["Sr", "2a", 0, 0, 0], ["B", "6b", 0, 0.5, 0.5], ["N", "12e", 0.3307, 0, 0]], "relaxed_in": "r²SCAN", "starting_structure": "a guess, made by putting other elements into another crystal's structure, and relaxing or resizing it with learned potentials"}, "ground_state": {"method": "r²SCAN", "program": "our DFT code", "energy_above_hull_meV_per_atom": 47, "magnetic_order": "none"}, "notes_on_the_results": {"notes": ["The remaining notes are on the crystal's structure and ground state.", "The ground state's Fermi level lies about 0.3 eV above a gap of about 2.8 eV, with 1 electron between them for every 14 atoms."]}, "run_times": {"this_property": ["Our DFT code, r²SCAN single point with Bader charges (14 atoms, 7×7×7 k-mesh): 17 s on 4 vCPUs (Intel Xeon)."]}}